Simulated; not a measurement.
{"material": "C2/c BiO₂(100) on Pnna SnWO₄(010)", "family": "junctions of semiconductors and insulators", "design": {"substrate": "SnWO4", "film": "BiO2", "fit": 1}, "method": "One abrupt interface between two stoichiometric slabs in vacuum, at 0 K, with the film strained to the substrate. Indices are on the axes of each space group's standard setting. Each crystal was relaxed beforehand in r²SCAN+rVV10 in VASP. The learned potential PET-MAD ranked its faces and endings, and with D3 chose the arrangement, and but for magnetic metals and some other magnets set the film's thinning and inner displacements and each slab's far face, which DFT holds as they are. r²SCAN+rVV10 in our DFT code (PAW, 480 eV, dipole correction) relaxed up to 6 Å on each side of the interface, and the same atoms of each slab alone, for up to three pairs of endings. The values are those of the pair with the highest work of separation less the cost of its two cuts, which is the potential's less what the bare slabs gain in DFT. Band edges are those of the unstrained bulk crystals in HSE06, plus any spin–orbit shift from r²SCAN in VASP, lined up by the atoms' potentials in each slab's middle, and followed to the interface along any field there.", "check_against_measurements": {"summary": "The valence offsets were compared with published measurements on 103 pairs, whatever face was measured, and the conduction offsets on 40, many of them derived from measured gaps. They were 0.91 and 0.93 eV off (root mean square). Half of the valence offsets were within 0.38 eV, but 19 missed by over 1 eV, and the worst by 3.9 eV. Sorted afterwards, those with a face that is said to be made neutral by a partly filled plane, or with a warning of a field, did no better than predicting no change, and those with a gap of over 6 eV were about 1.2 eV off. The work and the dipole are unchecked. About a fifth of the library was added after this comparison: most of its magnets, ordered alloys and semimetals, every crystal of over 24 atoms, and those with Pr, Nd or a noble gas.", "properties": {"valence offset": {"bar": "missed, with a mean error in a change of 0.92 eV, against a bar of 0.35 and 1.76 for predicting no change", "least_change_taken_as_resolved": "0.95 eV"}, "conduction offset": {"bar": "missed, with a mean error in a change of 0.70 eV, against a bar of 0.35 and 1.42 for predicting no change", "least_change_taken_as_resolved": "0.95 eV"}}}, "known_limit": "Our DFT code often warns that a k-mesh, which is shifted off Γ, lacks the crystal's symmetry. For 107 bulk crystals with that warning, the HSE06 gaps were within 0.1 eV of VASP's. Its effect on the slabs is untested.", "warnings": ["Nothing tests how far the two crystals would react in time, or whether this interface could be grown. Other faces, endings or oxygen contents can give very different values."], "caution": "Some of these results are doubtful; see the notes after them.", "substrate": {"formula": "SnWO4", "space_group": "Pnna", "lattice_lengths_A": [5.564, 11.667, 4.98], "face": "(010)", "cells_in_the_ending": 1, "outer_planes_before_relaxing": "Sn, O₂ at 1.2 Å, O₂ at 2.4 Å, W₂ at 2.9 Å (the cut goes through a plane of Sn₂, and leaves it partly filled, with Sn)", "on_the_relaxed_bare_face": "each element's outermost atom lies at a depth of 0.0 Å for Sn, 0.8 Å for O and 2.5 Å for W", "hse06_gap_eV": 1.78, "r2scan_rvv10_gap_without_spin_orbit_coupling_eV": 1.25, "spin_orbit_coupling_included": true, "bare_ionisation_energy_eV": 5.54, "bare_electron_affinity_eV": 3.76}, "film": {"formula": "BiO2", "space_group": "C2/c", "lattice_lengths_A": [12.357, 5.165, 5.562], "face": "(100)", "cells_in_the_ending": 1, "outer_planes_before_relaxing": "Bi, O₂ at 1.1 Å, O₂ at 2.1 Å, Bi₂ at 2.9 Å (the cut goes through a plane of Bi₂, and leaves it partly filled, with Bi)", "on_the_relaxed_bare_face": "each element's outermost atom lies at a depth of 0.0 Å for Bi and 0.5 Å for O", "note": "The lattice lengths are the unstrained crystal's, and the bare levels the strained film's.", "hse06_gap_eV": 2.31, "r2scan_rvv10_gap_without_spin_orbit_coupling_eV": 1.63, "spin_orbit_coupling_included": true, "bare_ionisation_energy_eV": 6.18, "bare_electron_affinity_eV": 3.88}, "fit": "1 cell of BiO₂(100) on 1 of SnWO₄(010), with [010] along [001], in 27.7 Å² and 96 atoms; the film is strained by +0.0% and −3.6% in the plane and +1.6% along its normal", "values": {"valence_offset_eV": -0.73, "conduction_offset_eV": -0.2, "work_of_separation_J_per_m2": 2.23, "shortest_distance_across_A": 1.99, "interface_dipole_eV": -0.08, "alignment": "staggered (type II), with the lower conduction edge in BiO₂ and the higher valence edge in SnWO₄"}, "standard_errors": {}, "definitions": {"valence_offset_eV": "The film's valence edge less the substrate's.", "conduction_offset_eV": "The film's conduction edge less the substrate's.", "work_of_separation_J_per_m2": "The energy to part the interface into two relaxed slabs, with the film still strained.", "shortest_distance_across_A": "The shortest distance between an atom of the substrate and one of the film.", "interface_dipole_eV": "How far joining raises the film's levels against the substrate's, from where a common vacuum level puts them."}, "search": ["the learned potential PET-MAD, with D3's dispersion, relaxed 32 placings, and has a work of separation of 2.24 J/m² for this one", "SnWO₄ ends, before relaxing and in one cell of its face, in Sn, O₂ at 1.2 Å, O₂ at 2.4 Å, W₂ at 2.9 Å (the cut goes through a plane of Sn₂, and leaves it partly filled, with Sn)", "BiO₂ ends, before relaxing and in one cell of its face, in Bi, O₂ at 1.1 Å, O₂ at 2.1 Å, Bi₂ at 2.9 Å (the cut goes through a plane of Bi₂, and leaves it partly filled, with Bi)"], "other_endings": [], "bonding": "shortest distance across 1.99 Å (O–Sn, the film's atom first); contacts within 1.17 times their covalent radii and 0.7 Å of both atoms' shortest: O–Sn 14.4 per nm² at 1.99–2.22 Å, Bi–O 3.6 per nm² at 2.46 Å", "structure": {"cell_A": [[4.98, 0.0, 0.0], [0.0, 5.564, 0.0], [0.0, 0.0, 60.48]], "symbols": "Sn O O O O W W O O O O Sn Sn O O O O W W O O O O Sn Sn O O O O W W O O O O Sn Sn O O O O W W O O O O Sn Bi O O O O Bi Bi O O O O Bi Bi O O O O Bi Bi O O O O Bi Bi O O O O Bi Bi O O O O Bi Bi O O O O Bi Bi O O O O Bi", "substrate_atoms": 48, "positions_from_the_learned_potential_A": [[3.76, 3.9, 7.29], [0.46, 4.72, 8.19], [4.38, 2.09, 8.14], [2.32, 0.75, 9.27], [2.75, 3.66, 9.23], [3.7, 1.72, 9.8], [1.23, 4.56, 9.84], [4.81, 0.43, 10.38], [0.26, 3.18, 10.41], [1.99, 5.02, 11.54], [2.98, 2.25, 11.47], [3.59, 4.17, 12.7], [1.39, 1.39, 12.7], [2.98, 0.55, 13.92], [2.0, 3.33, 13.92], [4.98, 4.86, 15.06], [0.0, 2.08, 15.06], [1.24, 3.68, 15.62], [3.73, 0.89, 15.62], [2.49, 4.86, 16.18], [2.49, 2.08, 16.18], [4.49, 0.55, 17.32], [0.49, 3.33, 17.32], [3.88, 4.17, 18.54], [1.1, 1.39, 18.54], [0.49, 5.01, 19.75], [4.49, 2.23, 19.75], [2.49, 0.7, 20.9], [2.49, 3.48, 20.9], [3.73, 1.89, 21.45], [1.24, 4.67, 21.45], [0.0, 0.7, 22.01], [4.98, 3.48, 22.01], [2.0, 5.01, 23.15], [2.98, 2.23, 23.15], [3.59, 4.17, 24.37], [1.39, 1.39, 24.37], [3.0, 0.53, 25.54], [1.99, 3.34, 25.58], [0.13, 5.04, 26.77], [4.8, 2.3, 26.64], [1.25, 3.74, 27.29], [3.72, 1.01, 27.23], [2.65, 4.78, 27.84], [2.3, 1.95, 27.75], [4.48, 0.89, 28.93], [0.59, 3.34, 28.96], [0.71, 1.78, 30.42], [0.76, 4.76, 53.19], [1.69, 1.05, 52.71], [2.62, 3.95, 52.66], [0.16, 3.35, 51.52], [4.41, 0.31, 51.66], [0.99, 1.52, 50.84], [3.37, 4.27, 50.77], [1.83, 5.39, 49.9], [2.61, 2.52, 49.96], [0.15, 1.96, 48.98], [4.21, 4.73, 48.92], [3.49, 1.06, 47.84], [0.9, 3.84, 47.84], [4.24, 2.94, 46.74], [0.14, 0.16, 46.73], [2.55, 5.13, 45.72], [1.83, 2.35, 45.72], [3.44, 3.43, 44.86], [0.95, 0.64, 44.86], [4.32, 1.72, 44.01], [0.07, 4.5, 44.01], [2.64, 3.91, 42.99], [1.75, 1.13, 42.99], [1.0, 3.02, 41.89], [3.39, 0.24, 41.89], [1.75, 4.9, 40.78], [2.63, 2.12, 40.78], [0.06, 1.53, 39.76], [4.32, 4.31, 39.77], [0.95, 5.39, 38.91], [3.44, 2.61, 38.91], [1.83, 3.68, 38.06], [2.56, 0.9, 38.06], [0.15, 0.31, 37.04], [4.24, 3.09, 37.04], [3.49, 4.98, 35.94], [0.9, 2.2, 35.94], [4.24, 1.31, 34.66], [0.3, 4.12, 34.99], [2.94, 4.07, 33.56], [1.64, 1.37, 33.57], [3.38, 2.14, 32.89], [0.91, 4.88, 33.04], [4.27, 0.63, 31.67], [4.85, 3.15, 31.72], [2.4, 2.71, 31.0], [1.6, 0.01, 30.67], [3.43, 4.61, 30.23]], "relaxed_positions_A": [[3.76, 3.9, 7.29], [0.46, 4.72, 8.19], [4.38, 2.09, 8.14], [2.32, 0.75, 9.27], [2.75, 3.66, 9.23], [3.7, 1.72, 9.8], [1.23, 4.56, 9.84], [4.81, 0.43, 10.38], [0.26, 3.18, 10.41], [1.99, 5.02, 11.54], [2.98, 2.25, 11.47], [3.59, 4.17, 12.7], [1.39, 1.39, 12.7], [2.98, 0.55, 13.92], [2.0, 3.33, 13.92], [4.98, 4.86, 15.06], [0.0, 2.08, 15.06], [1.24, 3.68, 15.62], [3.73, 0.89, 15.62], [2.49, 4.86, 16.18], [2.49, 2.08, 16.18], [4.49, 0.55, 17.32], [0.49, 3.33, 17.32], [3.88, 4.17, 18.54], [1.1, 1.39, 18.54], [0.49, 5.01, 19.75], [4.49, 2.23, 19.75], [2.49, 0.7, 20.9], [2.49, 3.48, 20.9], [3.73, 1.89, 21.45], [1.24, 4.67, 21.45], [0.0, 0.7, 22.01], [4.98, 3.48, 22.01], [2.0, 5.01, 23.15], [2.98, 2.23, 23.15], [3.59, 4.17, 24.37], [1.39, 1.39, 24.37], [3.0, 0.53, 25.55], [1.99, 3.34, 25.6], [0.13, 5.05, 26.79], [4.79, 2.31, 26.66], [1.26, 3.74, 27.29], [3.71, 1.0, 27.24], [2.65, 4.78, 27.85], [2.3, 1.96, 27.76], [4.46, 0.88, 28.96], [0.6, 3.34, 28.97], [0.7, 1.79, 30.43], [0.77, 4.78, 53.19], [1.7, 1.06, 52.71], [2.63, 3.96, 52.66], [0.17, 3.37, 51.52], [4.42, 0.33, 51.66], [1.0, 1.54, 50.84], [3.38, 4.28, 50.77], [1.84, 5.4, 49.89], [2.62, 2.53, 49.96], [0.17, 1.97, 48.98], [4.23, 4.74, 48.92], [3.5, 1.07, 47.84], [0.91, 3.85, 47.84], [4.25, 2.95, 46.73], [0.15, 0.17, 46.73], [2.57, 5.14, 45.71], [1.84, 2.36, 45.71], [3.45, 3.44, 44.86], [0.96, 0.66, 44.86], [4.33, 1.73, 44.01], [0.08, 4.51, 44.01], [2.65, 3.92, 42.99], [1.76, 1.14, 42.99], [1.01, 3.03, 41.89], [3.4, 0.25, 41.89], [1.76, 4.92, 40.78], [2.64, 2.13, 40.78], [0.08, 1.54, 39.76], [4.33, 4.33, 39.76], [0.96, 5.4, 38.91], [3.45, 2.62, 38.91], [1.84, 3.69, 38.06], [2.57, 0.91, 38.06], [0.16, 0.32, 37.04], [4.25, 3.11, 37.04], [3.5, 4.99, 35.94], [0.91, 2.21, 35.93], [4.24, 1.33, 34.68], [0.31, 4.13, 34.99], [2.95, 4.07, 33.59], [1.63, 1.39, 33.57], [3.38, 2.15, 32.9], [0.93, 4.88, 33.04], [4.26, 0.64, 31.68], [4.84, 3.16, 31.72], [2.39, 2.72, 31.03], [1.6, 0.03, 30.66], [3.43, 4.63, 30.25]], "largest_force_eV_per_A": 0.018}, "notes_on_the_results": {"warnings": ["SnWO₄'s bare levels, and so the dipole, are those of its partly filled plane, and may be far from a real surface's. So may the line-up, where the crystals hardly bond.", "BiO₂'s bare levels, and so the dipole, are those of its partly filled plane, and may be far from a real surface's. So may the line-up, where the crystals hardly bond."]}, "run_times": ["structure search with the learned potential PET-MAD and D3 (96 atoms): 274 s on 16 vCPUs (AMD EPYC).", "r²SCAN+rVV10 potentials and edges of a bulk crystal in our DFT code, 2 runs (12 to 24 atoms): 9 to 20 s each on 16 vCPUs (AMD EPYC).", "HSE06 band edges of a bulk crystal in our DFT code (24 atoms): 11 s on 60 vCPUs (AMD EPYC).", "HSE06 band edges of a bulk crystal in our DFT code (12 atoms): 13 s on 16 vCPUs (AMD EPYC).", "r²SCAN+rVV10 relaxation of a slab in our DFT code, 3 runs (48 to 96 atoms): 38 to 518 s each on 16 vCPUs (AMD EPYC, Intel Xeon).", "r²SCAN+rVV10 single point of a slab in our DFT code, 3 runs (48 to 96 atoms): 16 to 78 s each on 16 vCPUs (AMD EPYC)."]}